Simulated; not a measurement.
{"formula": "V12Si3P", "space_group": "Pmmm", "property": "orbital make-up of the electronic states", "method": {"name": "r²SCAN, with Löwdin's projections of the states", "program": "our DFT code", "known_error": "In our tests on 61 crystals, our DFT code and VASP agreed within 0.05 eV on a centre and 1 point on a share nine times in ten, but another choice of orbitals often changes a share by 10 to 60% of itself, and typically moves a centre by 0.1 eV, or by 0.3 for an early metal's d and 0.7 for a metal's p."}, "notes": ["Our DFT code projects the states on free atoms' orbitals, made orthogonal by Löwdin's method, and our own script averages over energy, so counts and shares are approximate.", "A shell's centre is the mean energy of the middle 80% of its filled states, over all its element's atoms, and its marks are the means around their 10% and 90% points. Its count includes its share of the bonds, so a formally empty shell has one too.", "Energies are from the Fermi level, and states are counted down to −17 eV. A shell may have gaps between its marks, so its centre is a mean and needn't be a level. Weight in a distant band can pull a mark far out, and the centre too.", "Densities of states are of both spins, and are converged to about 5%, except beside narrow peaks and in dips. Those at the Fermi level are averaged over about 0.1 eV, so beside a steep edge they take in its tail.", "The rest of the states lies in shells that aren't named, such as most elements' outer s, or in no orbital, as between the atoms. Most metals' empty p shells aren't projected on, so their neighbours' counts and shares take in part of that weight."], "caution": "The crystal's structure or ground state is in some doubt; see the notes after the results.", "structure": {"cell": {"a": 4.658, "b": 4.657, "c": 9.323}, "sites": [["V", "2i", 0.2505, 0, 0], ["V", "2j", 0.2528, 0, 0.5], ["V", "2r", 0, 0.5, 0.1247], ["V", "2r", 0, 0.5, 0.3771], ["V", "4v", 0.5, 0.2525, 0.2527], ["Si", "1f", 0.5, 0.5, 0], ["Si", "2q", 0, 0, 0.2504], ["P", "1h", 0.5, 0.5, 0.5]], "relaxed_in": "r²SCAN", "starting_structure": "a guess, made by putting other elements into another crystal's structure, and relaxing or resizing it with learned potentials"}, "values": {"filled_shells": {"V 3d": {"electrons_per_atom": 4.1, "centre_eV": -1.55, "lower_mark_eV": -4.1, "upper_mark_eV": -0.2}, "Si 3p": {"electrons_per_atom": 3.2, "centre_eV": -3.51, "lower_mark_eV": -5.2, "upper_mark_eV": -1.4}, "P 3p": {"electrons_per_atom": 3.8, "centre_eV": -4.87, "lower_mark_eV": -5.8, "upper_mark_eV": -2.5}}, "states_at_the_fermi_level_per_eV_per_atom": 1.2, "mean_states_per_eV_per_atom_in_ranges_from_the_fermi_level": {"−1.5 to 0 eV": 1.15, "−0.3 to 0 eV": 1.54, "0 to 0.3 eV": 0.73, "0 to 1.5 eV": 0.57}, "shares_at_the_fermi_level_percent": {"V 3d": 89, "Si 3p": 3, "the rest": 8}, "states_at_the_fermi_level_per_eV_per_atom_of_its_element": {"V 3d": 1.42, "Si 3p": 0.17, "P 3p": 0.084}}, "ground_state": {"method": "r²SCAN", "program": "our DFT code", "energy_above_hull_meV_per_atom": 5, "magnetic_order": "ferromagnetic", "kind_of_order_is_decided_in_this_method": false}, "notes_on_the_results": {"notes": ["Within 1.5 eV of the Fermi level the density of states, per eV and atom and averaged over about 0.1 eV, is highest (1.62) at −0.15 eV. It stays above half of that from −1.18 to +0.13 eV. Within 1.5 eV of the Fermi level it is lowest (0.32) at +0.35 eV.", "The remaining notes are on the crystal's structure and ground state.", "The magnetic order is undecided, since the lowest states are too close to rank with confidence. DFT often gives a metal weak moments that the real one lacks, so this one's may not be real."]}, "run_times": {"this_property": ["Our DFT code, r²SCAN single point with density of states (16 atoms, 256 k-points, 1,372-point k-mesh for the density of states, spin-polarised): 1.7 min on 16 vCPUs (AMD EPYC)."]}}